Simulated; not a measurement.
{"formula": "Ti3Nb3Si2", "space_group": "R32", "property": "plasma frequency and Fermi velocity", "method": {"name": "r²SCAN", "program": "The DFT code and BoltzTraP2 26.3.1", "known_error": "In our tests on 28 metals, its plasma frequencies missed the measured ones by 13% in the median and were mostly too high, most of all in the magnets Fe and FeSn, at 1.7 and 2.6 times the measured."}, "notes": ["BoltzTraP2 interpolated the bands from 462 irreducible k-points. The sums over the Fermi surface are at 300 K, without spin–orbit coupling. The plasma frequency is Drude's, unscreened. All electrons are taken to have one mean free path λ, which isn't calculated. Correlations that make electrons heavier are left out.", "These are the figures of the magnetic order that is given, and can change much with that order."], "caution": "The crystal's structure or ground state is in some doubt; see the notes after the results.", "values": {"plasma_frequency_eV": 3.43, "rms_fermi_velocity_1e5_m_per_s": 2.43, "resistivity_times_mean_free_path_1e-16_ohm_m2": 10.9, "lowest_plasma_frequency_eV": 3.35, "highest_plasma_frequency_eV": 3.59, "resistivity_times_mean_free_path_along_best_axis_1e-16_ohm_m2": 9.95, "resistivity_times_mean_free_path_along_worst_axis_1e-16_ohm_m2": 11.5, "spin_polarisation_of_current_percent": 11}, "structure": {"cell": {"a": 7.131, "c": 8.748}, "sites": [["Ti", "9d", 0.7457, 0, 0], ["Nb", "9e", 0.2504, 0, 0.5], ["Si", "6c", 0, 0, 0.2531]], "relaxed_in": "r²SCAN", "starting_structure": "a guess, made by putting other elements into another crystal's structure, and relaxing or resizing it with learned potentials"}, "ground_state": {"method": "r²SCAN", "program": "dft", "energy_above_hull_meV_per_atom": 96, "magnetic_order": "ferromagnetic", "kind_of_order_is_decided_in_this_method": false}, "notes_on_the_results": {"notes": ["The plasma frequency is 3.35 eV in the ab plane and 3.59 along c, with a root mean square of 3.43.", "The resistivity times λ is 11.5 × 10⁻¹⁶ Ω m² in the ab plane and 9.95 along c, with a harmonic mean of 10.9.", "The mean plasma frequency is 2.55 eV for the majority spin and 2.30 eV for the minority spin, which add in squares. In these sums the two spins have 0.63 and 0.60 states per eV and atom, with root-mean-square velocities of 2.52 and 2.33 × 10⁵ m/s. With one relaxation time, the current's spin polarisation is 11%, in favour of the majority spin.", "The remaining notes are on the crystal's structure and ground state.", "The magnetic order is undecided, since the lowest states are too close to rank with confidence. DFT often gives a metal weak moments that the real one lacks, so this one's may not be real."]}, "run_times": {"this_property": ["r²SCAN single point with band energies, 5 runs (8 atoms, 864 k-points, spin-polarised): from 12 s (bands at 85 k-points) to 55 s (bands at 320 k-points) on 16 vCPUs, summing to 3.1 min.", "BoltzTraP2, band interpolation and Boltzmann transport, 3 runs (8 atoms, 15 bands): from 5 s (85 irreducible k-points) to 8 s (462 irreducible k-points) on 4 vCPUs (AMD EPYC), summing to 18 s.", "Together these used 52 vCPU-minutes."]}}